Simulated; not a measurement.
{"film": "amorphous Ga–Sn oxide (Ga:Sn = 1:1)", "atoms_in_a_cell": {"Ga": 28, "Sn": 28, "O": 98}, "method": "Plane-wave PAW calculations in our DFT code, on periodic amorphous cells of 52 to 72 metal atoms, which a learned potential quenched and r²SCAN relaxed. The other methods are single points there, and the nuclei are at rest. DD-PBE0 has 1/ε∞ of exact exchange, and HISS is a double range-separated hybrid. DD-RSH-CAM has Thomas and Fermi's range here, counting any filled outer d shells, which isn't fitted to ε(q) as the published method's is. In the gaps that share is 0.279 and that range 1.29 Å⁻¹, while for ε∞ DD-PBE0's share is 1.11 over r²SCAN's ε∞ of the cell. The structures are from the one k-point (¼, ¼, ¼), and the levels and masses from a 2×2×2 mesh that includes Γ. Permittivities are by perturbation theory, with the field on a shifted 2×2×2 mesh in r²SCAN, and at that one k-point in DD-PBE0, which lowered a hybrid's ε∞ by 1% in a cell of InGaZnO₄. The middle of the smooth cutoff is at 540 eV, or 510 in the hybrids and 570 in TASK, and the ageing's trials were at 330.", "film's_making": "The film is modelled by 6 cubic and periodic cells of 154 atoms, with no surface and no hydrogen of their own. They're fully oxidised (Ga at +3, Sn at +4), so no cation dopes them, and they have no carriers. A learned potential cooled each from a melt, at 30 K/ps from 1,900 to 700 K, at no pressure. Its cations began mixed at random, and cells so small can't show whether they would separate. r²SCAN relaxed the cells to zero pressure, though a cube keeps a shear stress, mostly of 1 to 2 GPa, and aged them: it put a vacancy (neutral, and +2) or a proton at each O, or a hydride beside each metal atom, relaxed, undid that and relaxed again, and kept forms that were over 0.04 eV lower with no O–O or metal–metal bond. A wider search can still find lower ones. A sputtered or ALD film isn't made so, and its structure may differ.", "definitions": "The gap is from the highest filled level to the lowest empty one. The former is a localised tail state, so it isn't a Tauc gap. An edge's zero is the electrostatic potential within 0.5 Å of the O nuclei, less the free atom's, as a mean. It depends on the PAW datasets, so only changes between films in one method mean anything. Those aren't band offsets, since the zero moves with O's neighbours, as a core level does. The mass is the mean of three at the conduction band's minimum, with no carriers. The ions' part is harmonic and at fixed strain, and one soft mode can raise it greatly, so a film's is its cells' median. A metal atom is bonded to each O within 2.4 Å for Ga and 2.6 Å for Sn. The number of atoms that a state is spread over is the inverse of the sum of their shares' squares. Bragg strength is the mean of the three largest |⟨exp(ik·r)⟩|², and crystal-like atoms are counted by Steinhardt's q₆, each for the more ordered of the cations and the anions. A cell that passed 0.35 or 25% was dropped.", "known_errors": "The following tests are of the same methods in amorphous In–Ga–Zn oxides, and not in this film. In one cell of InGaZnO₄, Γ alone gave gaps within 0.05 eV (1.1%) of this mesh's in r²SCAN, TASK, HSE06, PBE0, DD-RSH-CAM and G₀W₀, and finer meshes raised r²SCAN's ε∞ by 0.4%. G₀W₀'s gap there, at Γ, was 21% wider from HSE06 than from r²SCAN. Before any ageing, eight cells of InGaZnO₄ that were three times as large had mean gaps at Γ 11 ± 4% narrower in r²SCAN and 7 ± 2% in HSE06 than eight of 168 atoms (with standard errors). So the gap isn't converged in size, probably since a larger cell holds a deeper tail state. In r²SCAN those cells were 1.3 ± 0.8% denser, and their mean bonds 0.1 to 0.2% longer. For ten cells drawn at random across the films, r²SCAN in VASP (at 600 eV, with its own PAW datasets) gave gaps at Γ 1.2 to 2.7% narrower than our DFT code's, and pressures of 0.8 to 1.1 GPa, which our DFT code's stiffnesses turn into 0.8 to 1.2% more volume. With harder datasets, at 750 eV and Γ alone, one of them had −0.6 GPa.", "lab_check": "Measured amorphous oxides with Sn, Si or Mg were compared with the nearest of our films, or with a mean of two. Films with W, Al, Hf or any other added cation weren't checked, nor were any masses, edges or permittivities. Four densities, of In–Si and In–Sn oxides, were 7.2% off in r²SCAN (root mean square), and their changes by 60% of the measured ones, which misses our bars of 5 and 50%. In–Si's three were 5 to 9% too high and In–Sn's 4% too low, but they were measured in different ways. With no bar set, ours were 16 and 21% denser than an ALD Sn–Zn oxide and SnO₂ from solution. The peaks of nine In–O, Sn–O and Zn–O bond lengths were 0.8% off (root mean square), within our bar of 2%. Against six measured gaps of oxides with Sn or Mg, HSE06's were 17 to 45% too narrow (31% on average), which misses our bar of 15%, r²SCAN's 63% and TASK's 36%, while DD-RSH-CAM's were on average 18% too wide. HISS's and DD-PBE0's were 12 and 15% off, either way (root mean squares). No method gave the changes from film to film better than guessing none, though the papers' ways of reading a gap differ by about as much as their films do. A measured gap is an extrapolated onset, which leaves out the tail states that set these.", "cell": 3, "structure_in_r²SCAN": {"cube's_side_Å": 12.4724, "positions_Å": ["Ga 9.529 4.564 3.849", "Ga 9.111 7.833 0.310", "Ga 4.713 0.908 5.151", "Ga 8.368 4.201 6.457", "Ga 7.700 6.731 8.175", "Ga 9.722 0.231 0.712", "Ga 5.117 3.249 1.921", "Ga 2.446 4.616 1.256", "Ga 3.680 8.178 5.848", "Ga 3.196 9.137 2.622", "Ga 2.431 7.535 12.279", "Ga 10.469 1.285 4.830", "Ga 1.179 11.112 1.919", "Ga 5.060 6.483 2.645", "Ga 6.486 9.408 9.184", "Ga 4.342 4.967 11.487", "Ga 10.943 6.497 7.333", "Ga 7.518 4.653 1.312", "Ga 10.230 3.437 0.949", "Ga 2.544 1.734 2.842", "Ga 0.548 10.299 9.187", "Ga 11.155 3.254 6.719", "Ga 2.833 11.085 4.771", "Ga 1.314 5.067 6.481", "Ga 7.809 2.223 11.587", "Ga 12.304 8.133 1.095", "Ga 6.408 9.079 2.135", "Ga 9.641 8.718 5.887", "Sn 3.731 5.483 8.119", "Sn 8.933 11.139 3.805", "Sn 2.714 11.121 11.448", "Sn 3.134 8.549 9.269", "Sn 11.344 10.644 11.773", "Sn 10.958 3.502 10.449", "Sn 6.268 3.685 8.851", "Sn 9.966 8.494 9.775", "Sn 1.564 1.684 6.274", "Sn 6.419 10.174 5.549", "Sn 10.607 7.346 3.579", "Sn 11.483 11.615 6.597", "Sn 7.497 10.952 12.377", "Sn 7.279 1.988 3.833", "Sn 1.411 2.982 9.520", "Sn 0.042 3.885 3.448", "Sn 3.545 1.740 12.072", "Sn 1.641 6.638 3.282", "Sn 0.613 6.613 9.749", "Sn 3.706 11.333 7.646", "Sn 6.014 0.149 10.009", "Sn 7.007 6.933 4.911", "Sn 0.434 1.511 0.472", "Sn 8.575 11.090 7.791", "Sn 9.200 1.650 8.386", "Sn 4.483 3.974 5.248", "Sn 7.296 5.996 11.206", "Sn 4.758 11.951 2.348", "O 9.362 7.495 7.906", "O 8.062 6.293 0.602", "O 7.393 3.993 12.011", "O 11.780 2.759 1.681", "O 4.755 0.290 8.504", "O 3.601 7.414 7.545", "O 4.179 1.199 1.473", "O 6.400 10.662 10.638", "O 8.663 7.401 10.892", "O 10.698 11.857 4.694", "O 5.452 5.627 4.490", "O 10.181 10.056 6.982", "O 4.528 3.455 0.155", "O 0.445 3.431 6.406", "O 8.481 9.758 9.317", "O 12.440 2.270 11.076", "O 0.023 7.802 3.037", "O 12.340 10.036 1.069", "O 8.851 11.548 1.828", "O 4.325 0.007 11.280", "O 7.739 9.098 0.711", "O 8.930 0.929 3.791", "O 3.383 0.319 3.813", "O 7.838 8.510 5.871", "O 6.435 7.593 9.109", "O 9.187 2.361 10.279", "O 10.908 3.067 4.411", "O 4.629 9.694 8.695", "O 5.907 2.413 5.254", "O 9.714 2.075 6.414", "O 1.711 10.316 3.478", "O 0.868 5.122 2.027", "O 7.094 0.470 11.812", "O 1.326 2.450 4.060", "O 3.954 3.128 3.340", "O 10.396 4.523 11.981", "O 2.187 4.277 8.166", "O 5.919 10.826 1.193", "O 0.305 6.173 7.572", "O 7.097 10.160 3.602", "O 9.401 11.460 11.774", "O 5.823 4.998 1.864", "O 2.503 10.842 9.308", "O 8.871 6.324 4.185", "O 6.724 10.349 7.571", "O 0.899 5.377 4.663", "O 2.892 10.851 1.042", "O 9.849 9.259 4.048", "O 3.486 2.265 5.916", "O 10.470 8.831 11.796", "O 4.680 8.237 1.871", "O 0.748 10.775 11.054", "O 11.512 0.040 0.304", "O 10.138 4.829 6.767", "O 7.410 5.798 6.604", "O 0.200 4.607 10.015", "O 0.509 10.829 7.454", "O 3.322 5.688 2.563", "O 2.903 7.896 4.195", "O 10.949 7.446 5.681", "O 10.979 2.817 8.565", "O 7.609 5.172 9.355", "O 4.293 10.389 3.554", "O 1.991 8.026 1.551", "O 6.273 2.221 10.182", "O 6.011 0.386 3.669", "O 7.742 0.247 8.759", "O 3.142 5.317 6.043", "O 8.145 3.688 4.711", "O 7.771 3.005 7.726", "O 9.230 1.937 0.428", "O 6.713 7.422 3.005", "O 0.603 7.399 11.844", "O 11.175 6.927 9.395", "O 11.197 10.152 9.717", "O 9.040 4.080 2.147", "O 10.491 7.615 1.549", "O 4.790 4.754 9.701", "O 3.075 9.874 6.253", "O 2.950 3.040 10.704", "O 12.148 0.957 5.970", "O 5.189 4.287 7.258", "O 5.448 8.373 5.439", "O 1.139 8.513 9.082", "O 2.454 12.308 6.226", "O 2.702 6.556 9.781", "O 3.164 8.976 11.291", "O 2.823 5.679 12.276", "O 1.421 1.491 8.282", "O 1.136 0.479 2.092", "O 8.105 11.395 5.695", "O 2.101 2.763 1.105", "O 6.828 2.629 2.035", "O 11.088 5.361 3.336", "O 10.171 12.388 7.977", "O 5.000 11.678 5.932", "O 1.915 0.569 11.893", "O 5.473 6.364 11.740"], "greatest_shear_stress_from_being_held_cubic_GPa": 2.3}, "network_in_r²SCAN": {"percent_of_atoms_by_their_number_of_bonds": {"Ga": {"4": 32, "5": 61, "6": 7}, "Sn": {"5": 21, "6": 79}, "O": {"2": 7, "3": 85, "4": 8}}, "bonds'_quartiles_Å": {"Ga–O": [1.852, 1.897, 1.955], "Sn–O": [2.026, 2.066, 2.114]}, "percent_of_linked_polyhedra_that_share": {"a corner": 75, "an edge": 25, "a face": 0}, "radius_of_a_cell's_widest_void_to_the_nuclei_Å": 2.6, "Bragg_strength": 0.13, "percent_of_crystal-like_atoms": 0, "mean_Bader_charges_e": {"Ga": 1.98, "Sn": 2.56, "O": -1.3}}, "edge_states_in_HSE06": {"highest_filled": {"atoms_that_it_is_spread_over": 6, "percent_on": {"Ga": 3, "Sn": 1, "O": 96}}, "lowest_empty": {"atoms_that_it_is_spread_over": 125, "percent_on": {"Ga": 14, "Sn": 31, "O": 55}}}, "warnings_on_these_values": ["permittivities: soft_polar_mode", "DD-PBE0's ε∞: coarse_field_mesh"], "values": {"gap, in eV": {"r²SCAN": 1.61, "TASK": 2.53, "HSE06": 2.68, "HISS": 3.67, "DD-PBE0": 3.67, "DD-RSH-CAM": 4.42}, "valence edge against a reference at the O atoms, in eV": {"r²SCAN": -10.21, "TASK": -10.74, "HSE06": -11.0, "HISS": -12.04, "DD-PBE0": -11.62, "DD-RSH-CAM": -12.34}, "conduction edge against a reference at the O atoms, in eV": {"r²SCAN": -8.6, "TASK": -8.21, "HSE06": -8.32, "HISS": -8.37, "DD-PBE0": -7.95, "DD-RSH-CAM": -7.93}, "electron's effective mass, in m₀": {"r²SCAN": 0.255, "TASK": 0.307, "HSE06": 0.27}, "optical permittivity ε∞": {"r²SCAN": 3.9, "DD-PBE0": 3.54}, "ions' part of the static permittivity": {"r²SCAN": 8.7}, "density, in g/cm³": {"r²SCAN": 5.86}, "mean Ga–O bond, in Å": {"r²SCAN": 1.928}, "mean Sn–O bond, in Å": {"r²SCAN": 2.081}, "mean number of bonds of Ga": {"r²SCAN": 4.75}, "mean number of bonds of Sn": {"r²SCAN": 5.79}, "mean number of bonds of O": {"r²SCAN": 3.01}}, "ageing_in_r²SCAN": {"trials": 350, "distinct_lower_forms_found,_summed_over_their_rounds": 0, "lower_forms_taken": 0, "each_cell's_fall_in_energy_eV": [0.0], "like_trials_afterwards_at_random_sites": 24, "falls_of_over_0.04_eV_in_those": []}, "note_on_the_runs": "A run of the ageing, or of its test, holds up to about 50 relaxations, of which only the longest gives the steps and atoms below. A figure in a warning there is one run's.", "run_times": ["anneals by molecular dynamics, and relaxations with a learned potential, and not DFT, 3 runs (154 atoms): 132 to 997 s each on one shared H100.", "r²SCAN relaxation of the atoms and the volume, in our DFT code (154 atoms): 47 s on 16 vCPUs (AMD EPYC).", "rough r²SCAN relaxations that age the cell, in our DFT code, 117 runs (153 to 155 atoms): 164 to 1,386 s each on 8 vCPUs (AMD EPYC, Intel Xeon).", "permittivities by perturbation theory, in r²SCAN and then DD-PBE0, in our DFT code (154 atoms): 82 s on one H100.", "single points in r²SCAN, TASK, HSE06, HISS, DD-PBE0, DD-RSH-CAM, with the search for lower states, in our DFT code (154 atoms): 158 s on one H100.", "effective masses by perturbation theory, in r²SCAN, TASK and HSE06, in our DFT code (154 atoms): 20 s on one H100.", "r²SCAN relaxations that test the cell's ageing, in our DFT code (153 atoms): 1,068 s on 16 vCPUs (AMD EPYC)."]}